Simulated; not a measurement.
{"series": "Substitutional Ar at the ⟨100⟩ edge dislocation in bcc elements", "what_changes": "the host", "about": "These values are gathered from the members' own records, and the series may have further members that aren't given here. A pair of members is compared in the methods that have both. The methods disagree on it if two put it in opposite orders, each by more than any stated margin, and it's otherwise too close to tell if one is within that margin. Signs are counted likewise. A percentage is null where the mean size is within the margin. Agreement between methods doesn't show that they're right.", "quantities": [{"quantity": "the binding energy at the best place found, in eV (positive for attraction)", "methods_and_checks": ["Plane-wave PAW DFT, on periodic arrays of dislocations 1 to 4 nm apart. PBEsol relaxed the structures, or RPBE those of Fe, Co and Ni, and the other methods are single points. This kind of calculation narrowly missed its check against measurements. r²SCAN gave 9 of 13 bindings within a factor of 1.5 (median error 18%), while H in Al, N in Fe, O in Ta and Ag in Al were 36 to 70% too weak. Differences between like cases had 13 of 16 signs right, but a median error of 53%, where 50% was allowed. That covers only the hosts Al, Fe, Ni, Cu, Ag, Ta and W."], "members": [{"member": "Mo", "PBEsol": 3.05, "r²SCAN": 3.61, "RPBE": 3.3}, {"member": "Ta", "PBEsol": 2.15, "r²SCAN": 2.29, "RPBE": 2.27}, {"member": "W", "PBEsol": 3.78, "r²SCAN": 4.5, "RPBE": 4.06}], "agreement": {"margin": 0.03, "all methods": {"on_each_member's_sign": {"agree": 3, "disagree": 0}, "on_each_pair's_order": {"agree": 3, "disagree": 0}}, "r²SCAN against PBEsol": {"on_each_member's_sign": {"agree": 3, "disagree": 0}, "on_each_pair's_order": {"agree": 3, "disagree": 0}, "mean_difference": 0.473, "mean_absolute_difference_as_percent_of_the_mean_size": 15.8, "mean_absolute_difference_in_changes_between_members_as_percent_of_their_mean_size": 35.6}, "RPBE against PBEsol": {"on_each_member's_sign": {"agree": 3, "disagree": 0}, "on_each_pair's_order": {"agree": 3, "disagree": 0}, "mean_difference": 0.217, "mean_absolute_difference_as_percent_of_the_mean_size": 7.2, "mean_absolute_difference_in_changes_between_members_as_percent_of_their_mean_size": 9.8}}}]}